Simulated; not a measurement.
{"formula": "Mn4Ga11", "space_group": "P-1", "property": "altermagnetism and spin splitting", "method": {"name": "r²SCAN", "program": "dft", "known_error": "Its classing of a given order agreed with a second analysis for all 137 antiferromagnets in our tests, so it is as sure as the calculated order and structure."}, "notes": ["These values belong to the calculated collinear order, which may well not be the real one, and another order would have others.", "The remaining notes are on the crystal's structure and ground state.", "r²SCAN can give a metal moments that are too large, or that the real one lacks, and can choose the wrong order."], "structure": {"cell": {"a": 5.126, "b": 5.203, "c": 9.116, "alpha": 87.07, "beta": 75.86, "gamma": 78}, "sites": [["Mn", "2i", 0.2668, 0.6652, 0.1414], ["Mn", "2i", 0.4624, 0.3646, 0.3805], ["Ga", "1a", 0, 0, 0], ["Ga", "2i", 0.0569, 0.517, 0.6273], ["Ga", "2i", 0.1153, -0.0036, 0.6966], ["Ga", "2i", 0.2144, 0.4704, 0.8824], ["Ga", "2i", 0.3696, 0.8709, 0.3829], ["Ga", "2i", 0.4293, 0.1539, 0.1236]], "relaxed_in": "r²SCAN", "starting_structure": "a guess, made by putting other elements into another crystal's structure, and relaxing or resizing it with learned potentials"}, "values": {"is_altermagnet": false, "largest_spin_moment_within_a_sphere_μB": 3.23}, "ground_state": {"method": "r²SCAN", "program": "dft", "energy_above_hull_meV_per_atom": 73, "magnetic_order": "antiferromagnetic"}, "notes_on_the_results": {"notes": ["In the calculated order, spins are parallel out to 3.32 Å, and opposed in all of the Mn2–Mn2 pairs at 4.27 Å and in none of the Mn1–Mn2 pairs at 4.62 Å. An element's sites are numbered as they come in the structure. The real crystal's pattern can be another.", "It isn't an altermagnet, since a translation takes one spin's atoms to the other's, which makes the two spins' bands the same at every k-point. None of the orders that were searched is one."]}}